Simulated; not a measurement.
{"formula": "FrAlCl4", "space_group": "Pnma", "property": "orbital make-up of the electronic states", "method": {"name": "r²SCAN+rVV10, with Löwdin's projections of the states", "program": "our DFT code", "known_error": "In our tests on 61 crystals, our DFT code and VASP agreed within 0.05 eV on a centre and 1 point on a share nine times in ten, but another choice of orbitals often changes a share by 10 to 60% of itself, and typically moves a centre by 0.1 eV, or by 0.3 for an early metal's d and 0.7 for a metal's p."}, "notes": ["Our DFT code projects the states on free atoms' orbitals, made orthogonal by Löwdin's method, and our own script averages over energy, so counts and shares are approximate.", "A shell's centre is the mean energy of the middle 80% of its filled states, over all its element's atoms, and its marks are the means around their 10% and 90% points. Its count includes its share of the bonds, so a formally empty shell has one too.", "Energies are from the valence-band top, and states are counted down to −17 eV. A shell may have gaps between its marks, so its centre is a mean and needn't be a level. Weight in a distant band can pull a mark far out, and the centre too.", "The shares of the highest filled and the lowest empty state are means over any states that are degenerate with them. Those within 0.3 eV can differ, since a flatter band nearby can outweigh that state.", "The values leave out spin–orbit coupling.", "The remaining notes are on the crystal's structure and ground state.", "Nearly all the compounds of Fr from which the hull is built are copies of like elements' compounds, so a missing competing phase is likelier than usual.", "The gap of a halide in r²SCAN+rVV10 is typically 25 to 35% too narrow, by our tests."], "caution": "Some of these results are doubtful; see the notes after them.", "values": {"filled_shells": {"Al 3p": {"electrons_per_atom": 1.5, "centre_eV": null, "lower_mark_eV": null, "upper_mark_eV": -1.7}, "Cl 3p": {"electrons_per_atom": 5.5, "centre_eV": -1.1, "lower_mark_eV": -3.0, "upper_mark_eV": -0.2}}, "shares_within_0.3_eV_of_the_valence_band_top_percent": {"Cl 3p": 99, "the rest": 1}, "shares_within_0.3_eV_of_the_conduction_band_bottom_percent": {"Cl 3p": 5, "Al 3p": 1, "the rest": 94}, "shares_of_the_highest_filled_state_percent": {"Cl 3p": 100}, "shares_of_the_lowest_empty_state_percent": {"Cl 3p": 4, "Al 3p": 1, "the rest": 96}}, "structure": {"cell": {"a": 11.79, "b": 7.024, "c": 9.272}, "sites": [["Fr", "4c", 0.179, 0.25, 0.1718], ["Al", "4c", 0.0754, 0.25, 0.6946], ["Cl", "4c", 0.2233, 0.25, 0.5598], ["Cl", "4c", 0.4209, 0.25, 0.9263], ["Cl", "8d", 0.0838, 0.0045, 0.8322]], "relaxed_in": "r²SCAN+rVV10", "starting_structure": "a guess, made by putting other elements into another crystal's structure, with its cell estimated from like compounds, by learned potentials and a fit to DFT's volumes"}, "ground_state": {"method": "r²SCAN+rVV10", "program": "our DFT code", "energy_above_hull_meV_per_atom": 0, "magnetic_order": "none"}, "notes_on_the_results": {"notes": ["Part of Al 3p lies far down, among the s bands, which pull its lower mark down to −13.5 eV, and can pull its centre too, which comes out at −6.87 eV, so neither is given as a value.", "The rest of the states lies in shells that aren't named, such as most elements' outer s, or in no orbital, as between the atoms. At the conduction-band bottom it is so large that the named shells are a poor description. Most metals' empty p shells aren't projected on, so their neighbours' counts and shares take in part of that weight."]}, "run_times": {"this_property": ["Our DFT code, r²SCAN+rVV10 single point with density of states (24 atoms, 36 k-points, 240-point k-mesh for the density of states): 99 s on 16 vCPUs (Intel Xeon)."]}}